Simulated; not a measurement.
{"formula": "BaMnPoO6", "space_group": "P312", "property": "magnetic ground state among collinear orders", "method": {"name": "r²SCAN", "program": "dft", "known_error": "On insulators without a U in our tests, it told rightly whether a magnet has a net moment or is an antiferromagnet in 124 of 135, missed measured ordered moments by 0.4 μB on average, and gave an order to 9 of 22 that really have none."}, "notes": ["The moments are spins alone, and a site's is that within a sphere whose radius is about 0.4 of its atom's shortest bond.", "The values with spin–orbit coupling rest on a further run, with no atom moved and the spins started along c. All the others leave it out.", "Nearly all the compounds of Po from which the hull is built are copies of like elements' compounds, so a missing competing phase is likelier than usual."], "caution": "Some of these results are doubtful; see the notes after them.", "structure": {"cell": {"a": 5.254, "c": 5.813}, "sites": [["Ba", "1a", 0, 0, 0], ["Mn", "1d", "1/3", "2/3", 0.5], ["Po", "1f", "2/3", "1/3", 0.5], ["O", "6l", 0.0211, 0.3944, 0.6916]], "relaxed_in": "r²SCAN", "starting_structure": "a guess, made by putting other elements into another crystal's structure, with its cell estimated from like compounds, by learned potentials and a fit to DFT's volumes"}, "values": {"magnetic_order": "antiferromagnetic", "kind_of_order_is_decided_in_this_method": true, "net_moment_μB_per_formula_unit": 0.0, "site_moments_μB": {"Mn": [2.46, -2.46]}, "with_spin_orbit": {"sizes_of_spin_moments_μB": {"Mn": 2.46}}, "without_it_on_the_same_k_points": {"sizes_of_spin_moments_μB": {"Mn": 2.46}}, "list_of_orders": [{"order": "the ground state's order (spins opposed in 2/3 of the Mn–Mn pairs at 5.25 Å and all at 5.81 Å)", "energy_meV_per_magnetic_atom": -9.3}, {"order": "spins opposed in 2/3 of the Mn–Mn pairs at 5.25 Å and none at 5.81 Å", "energy_meV_per_magnetic_atom": -9.3}, {"order": "spins opposed in none of the Mn–Mn pairs at 5.25 Å and all at 5.81 Å", "energy_meV_per_magnetic_atom": -0.2}, {"order": "parallel spins", "energy_meV_per_magnetic_atom": 0}]}, "ground_state": {"method": "r²SCAN", "program": "dft", "energy_above_hull_meV_per_atom": 47}, "notes_on_the_results": {"notes": ["By their coarse meshes of k-points, the list's energies can be several meV off.", "Spins are opposed in 2/3 of the Mn–Mn pairs at 5.25 Å and in all at 5.81 Å. The spins form alternating (101) layers, 3.6 Å apart.", "This is the lowest state found from five collinear starts. The list's distances and energies, per Mn, are from rougher runs with fewer k-points, on the structure relaxed from parallel spins. With the full k-points, and relaxed only where that promised a gain, this state lies 9.0 meV per Mn below parallel spins. Relaxing this order promised next to no gain, so its structure is the one to which the parallel start relaxed. The list leaves out the state without moments, which lies at +2217.", "By our own fit to the orders' energies, the Mn–Mn pairs at 5.25 Å favour opposed spins, yet this order has 1/3 of them parallel. So a non-collinear order, which this search leaves out, is likely to be lower.", "Without a U, the gap in r²SCAN of a compound with moments on an open d shell can be several times too narrow."]}}